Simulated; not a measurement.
{"series": "Tensile strength of grain boundaries in NiSi2 (fluorite): symmetric tilt about [11-2]", "what_changes": "the tilt angle, which is 0° on (1-10)", "about": "These values are gathered from the members' own records, and the series may have further members that aren't given here. A pair of members is compared in the methods that have both. The methods disagree on it if two put it in opposite orders, each by more than any stated margin, and it's otherwise too close to tell if one is within that margin. Signs are counted likewise. A percentage is null where the mean size is within the margin. Agreement between methods doesn't show that they're right.", "quantities": [{"quantity": "the ideal tensile strength, in GPa", "methods_and_checks": ["Plane-wave PAW DFT in VASP 6.6.1 (our patched build, which its runs name), at 0 K, without vibrations or spin–orbit coupling. A periodic bicrystal is stretched along its boundaries' normal, with its width held at the bulk's and no shear strain, and its atoms are relaxed at each step. The strength is the highest normal stress on that path. r²SCAN, PBEsol and RPBE each have a path of their own, on their own lattice and with their own random shaking. The cell is too small for a crack or a dislocation to start locally, so this is an ideal strength, far above a real one. In our tests, other shaking and a finer k-mesh changed 15 strengths of six boundaries by a median 2%, but one by over 10% (Cu with Bi), and moved Cu's stresses before the peak by up to 9% of its strength, and Al's by about 5%. Merely rerunning an Ir boundary that rearranges changed its strength by up to 12%. Doubling the cell's narrow side lowered the strength of Mo's Σ5 (310) by 11%, and made the Σ3 (111) of Mo and W give way sooner too, but didn't change that of NiAl's Σ5 (310). A second code, our DFT code, with the unstretched cell's height and shear relaxed, gave seven r²SCAN strengths from 5% lower to 0.5% higher. Ideal strengths of grain boundaries have no lab check, as real ones fail from flaws at far lower stresses."], "members": [{"member": "63°, Σ11 (113)[1-10] symmetric tilt boundary", "note": "In PBEsol and RPBE, the boundary gave way in part before its highest stress, so that is a rearranged structure's, and may depend much on the steps and the shaking.", "r²SCAN": 19.5, "PBEsol": 20.2, "RPBE": 16.2}, {"member": "180°, Σ3 (111)[1-10] symmetric tilt boundary", "r²SCAN": 14.3, "PBEsol": 13.9, "RPBE": 11.5}], "agreement": {"margin": 1.0, "all methods": {"on_each_member's_sign": {"agree": 2, "disagree": 0}, "on_each_pair's_order": {"agree": 1, "disagree": 0}}, "PBEsol against r²SCAN": {"on_each_member's_sign": {"agree": 2, "disagree": 0}, "on_each_pair's_order": {"agree": 1, "disagree": 0}, "mean_difference": 0.15, "mean_absolute_difference_as_percent_of_the_mean_size": 3.3, "mean_absolute_difference_in_changes_between_members_as_percent_of_their_mean_size": 21.2}, "RPBE against r²SCAN": {"on_each_member's_sign": {"agree": 2, "disagree": 0}, "on_each_pair's_order": {"agree": 1, "disagree": 0}, "mean_difference": -3.05, "mean_absolute_difference_as_percent_of_the_mean_size": 18.0, "mean_absolute_difference_in_changes_between_members_as_percent_of_their_mean_size": 9.6}}}, {"quantity": "its change from that of the perfect crystal, or of the weaker grain where they differ, in per cent", "methods_and_checks": ["Plane-wave PAW DFT in VASP 6.6.1 (our patched build, which its runs name), at 0 K, without vibrations or spin–orbit coupling. A periodic bicrystal is stretched along its boundaries' normal, with its width held at the bulk's and no shear strain, and its atoms are relaxed at each step. The strength is the highest normal stress on that path. r²SCAN, PBEsol and RPBE each have a path of their own, on their own lattice and with their own random shaking. The cell is too small for a crack or a dislocation to start locally, so this is an ideal strength, far above a real one. In our tests, other shaking and a finer k-mesh changed 15 strengths of six boundaries by a median 2%, but one by over 10% (Cu with Bi), and moved Cu's stresses before the peak by up to 9% of its strength, and Al's by about 5%. Merely rerunning an Ir boundary that rearranges changed its strength by up to 12%. Doubling the cell's narrow side lowered the strength of Mo's Σ5 (310) by 11%, and made the Σ3 (111) of Mo and W give way sooner too, but didn't change that of NiAl's Σ5 (310). A second code, our DFT code, with the unstretched cell's height and shear relaxed, gave seven r²SCAN strengths from 5% lower to 0.5% higher. Ideal strengths of grain boundaries have no lab check, as real ones fail from flaws at far lower stresses."], "members": [{"member": "63°, Σ11 (113)[1-10] symmetric tilt boundary", "note": "In PBEsol and RPBE, the boundary gave way in part before its highest stress, so that is a rearranged structure's, and may depend much on the steps and the shaking.", "r²SCAN": -23.2, "PBEsol": -22.8, "RPBE": -22.8}, {"member": "180°, Σ3 (111)[1-10] symmetric tilt boundary", "r²SCAN": -50.8, "PBEsol": -55.0, "RPBE": -53.1}], "agreement": {"margin": 10.0, "all methods": {"on_each_member's_sign": {"agree": 2, "disagree": 0}, "on_each_pair's_order": {"agree": 1, "disagree": 0}}, "PBEsol against r²SCAN": {"on_each_member's_sign": {"agree": 2, "disagree": 0}, "on_each_pair's_order": {"agree": 1, "disagree": 0}, "mean_difference": -1.9, "mean_absolute_difference_as_percent_of_the_mean_size": 6.2, "mean_absolute_difference_in_changes_between_members_as_percent_of_their_mean_size": 16.7}, "RPBE against r²SCAN": {"on_each_member's_sign": {"agree": 2, "disagree": 0}, "on_each_pair's_order": {"agree": 1, "disagree": 0}, "mean_difference": -0.95, "mean_absolute_difference_as_percent_of_the_mean_size": 3.6, "mean_absolute_difference_in_changes_between_members_as_percent_of_their_mean_size": 9.8}}}]}